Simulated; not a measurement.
{"material": "P6₃/mmc Ti₃Al(10-10) on I4/mmm Ca₄As₂O(001)", "family": "metals on semiconductors and insulators", "design": {"substrate": "Ca4As2O", "film": "Ti3Al", "fit": 1}, "method": "One abrupt interface between two stoichiometric slabs in vacuum, at 0 K, with the film strained to the substrate. Indices are on the axes of each space group's standard setting. Each crystal was relaxed beforehand in r²SCAN+rVV10 in VASP. The learned potential PET-MAD ranked its faces and endings, and with D3 chose the arrangement, and but for magnetic metals and some other magnets set the film's thinning and inner displacements and each slab's far face, which DFT holds as they are. r²SCAN+rVV10 in our DFT code (PAW, 480 eV, dipole correction) relaxed up to 6 Å on each side of the interface, and the same atoms of each slab alone, for up to three pairs of endings. The values are those of the pair with the highest work of separation less the cost of its two cuts, which is the potential's less what the bare slabs gain in DFT. Band edges are those of the unstrained bulk crystals in HSE06, plus any spin–orbit shift from r²SCAN in VASP, lined up by the atoms' potentials in each slab's middle, and followed to the interface along any field there.", "check_against_measurements": {"summary": "The barriers were compared with published measurements on 249 pairs, whatever face was measured and with a pair's two barriers related by its measured gap, and were 0.45 eV off for electrons and 0.53 for holes (root mean square), with the largest misses on wide gaps. Their differences between two substrates under one metal beat predicting none, though for electrons only narrowly without the gaps of over 5 eV, but those between two metals on one substrate didn't: they were 0.44 eV off against 0.38, though 70% of those measured at 0.2 eV or more had the right sign. The works were compared with those of 62 pairs, mostly from liquid drops on ceramics or glass and then raised by 28% (the median by which the solid metals' calculated surface energies exceed their liquids' measured surface tensions), and were 0.76 J/m² too high on average, most of all on nitrides, SiC and diamond, and their differences were worse than predicting none (1.04 against 0.54 J/m²). The dipole is unchecked. Where two metals' barriers were calculated to differ by 0.65 eV or more, the measured difference was typically a third of that, so a ranking of metals is the calculation's, and may not hold in real contacts. The 25 electron barriers that were calculated at 0.6 eV or less, with 1.5 eV or more for holes, were 0.5 eV too low on average. About a fifth of the library was added after this comparison: most of its magnets, ordered alloys and semimetals, every crystal of over 24 atoms, and those with Pr, Nd or a noble gas. Eleven electron barriers with those metals, seven of them Cr's, were then 0.77 eV off, or 0.43 without Cr on BN, which was 2.2 eV too low. Three more were stopped unfinished.", "properties": {"electron barrier": {"bar": "missed, with an error in a change of substrate of 0.63 eV, against a bar of 0.40 and 1.31 for predicting no change", "least_change_taken_as_resolved": "0.65 eV"}, "hole barrier": {"bar": "missed, with an error in a change of substrate of 0.80 eV, against a bar of 0.40 and 1.71 for predicting no change", "least_change_taken_as_resolved": "0.8 eV"}}, "failed": {"a barrier's change between two metals on one substrate": "an error of 0.44 eV, against a bar of 0.40 and 0.38 for predicting no change", "work of separation": "an error in a change of 1.04 J/m², against a bar of 0.45 and 0.54 for predicting no change"}}, "known_limit": "Against measurements of liquid metals on crystals with a gap, this method's works of separation did worse than predicting no change. They are those of ideal, clean faces, and can be many times the measured ones, above all on diamond, SiC and nitrides. Our DFT code often warns that a k-mesh, which is shifted off Γ, lacks the crystal's symmetry. For 107 bulk crystals with that warning, the HSE06 gaps were within 0.1 eV of VASP's. Its effect on the slabs is untested.", "warnings": ["Nothing tests how far the two crystals would react in time, or whether this interface could be grown. Other faces, endings or oxygen contents can give very different values."], "caution": "Some of these results are doubtful; see the notes after them.", "substrate": {"formula": "Ca4As2O", "space_group": "I4/mmm", "lattice_lengths_A": [4.53, 4.53, 15.358], "face": "(001)", "cells_in_the_ending": 1, "outer_planes_before_relaxing": "Ca, As at 0.5 Å, Ca₂O at 2.6 Å", "on_the_relaxed_bare_face": "each element's outermost atom lies at a depth of 0.0 Å for Ca, 0.4 Å for As and 2.5 Å for O", "hse06_gap_eV": 1.86, "r2scan_rvv10_gap_without_spin_orbit_coupling_eV": 1.55, "spin_orbit_coupling_included": true, "bare_ionisation_energy_eV": 3.91, "bare_electron_affinity_eV": 2.05}, "film": {"formula": "Ti3Al", "space_group": "P6_3/mmc", "lattice_lengths_A": [5.74, 5.74, 4.624], "face": "(10-10)", "cells_in_the_ending": 1, "outer_planes_before_relaxing": "Ti₂, TiAl at 0.8 Å, TiAl at 2.5 Å", "on_the_relaxed_bare_face": "each element's outermost atom lies at a depth of 0.0 Å for Ti and 0.7 Å for Al", "note": "The lattice lengths are the unstrained crystal's, and the bare levels the strained film's.", "bare_work_function_eV": 3.5}, "fit": "4 cells of Ti₃Al(10-10) on 5 of Ca₄As₂O(001), with [0001] along [010], in 102.6 Å² and 201 atoms; the film is strained by −1.4% and −2.0% in the plane and +1.7% along its normal", "values": {"electron_barrier_eV": 0.17, "hole_barrier_eV": 1.69, "work_of_separation_J_per_m2": 2.02, "shortest_distance_across_A": 2.63, "interface_dipole_eV": 1.28}, "standard_errors": {"electron_barrier_eV": 0.2, "hole_barrier_eV": 0.2, "interface_dipole_eV": 0.2}, "definitions": {"electron_barrier_eV": "The substrate's conduction edge less the Fermi level.", "hole_barrier_eV": "The Fermi level less the substrate's valence edge.", "work_of_separation_J_per_m2": "The energy to part the interface into two relaxed slabs, with the film still strained.", "shortest_distance_across_A": "The shortest distance between an atom of the substrate and one of the film.", "interface_dipole_eV": "How far joining raises the film's levels against the substrate's, from where a common vacuum level puts them.", "standard_errors": "Rough allowances for tied endings, a field in a slab, charge in r²SCAN's bands or a semimetal's gap on the k-mesh. They aren't statistical, and leave out the method's own error."}, "search": ["the learned potential PET-MAD, with D3's dispersion, relaxed 32 placings of 2 pairs of endings, and has a work of separation of 2.28 J/m² for this one", "Ca₄As₂O ends, before relaxing and in one cell of its face, in Ca, As at 0.5 Å, Ca₂O at 2.6 Å", "Ti₃Al ends, before relaxing and in one cell of its face, in Ti₂, TiAl at 0.8 Å, TiAl at 2.5 Å"], "other_endings": ["in the same DFT with Ti₃Al ending in TiAl, Ti₂ at 0.8 Å, Ti₂ at 2.5 Å, which ranks 0.26 J/m² behind: electron barrier 0.51 eV, hole barrier 1.35 eV, dipole +1.55 eV and work of separation 1.64 J/m², with a bare work function of 4.11 eV for Ti₃Al and Ti–As nearest across (its joined cell's furthest atom, of Ca, moved 0.30 Å)"], "bonding": "shortest distance across 2.63 Å (Ti–As, the film's atom first); contacts within 1.17 times their covalent radii and 0.7 Å of both atoms' shortest: Ti–As 6.8 per nm² at 2.63–2.97 Å, Al–Ca 2.9 per nm² at 2.99–3.32 Å, Ti–Ca 13.6 per nm² at 3.08–3.80 Å", "structure": {"cell_A": [[4.53, 0.0, 0.0], [0.0, 22.652, 0.0], [0.0, 0.0, 50.4]], "symbols": "Ca As Ca Ca O As Ca Ca As Ca Ca O As Ca Ca As Ca Ca O As Ca Ca As Ca Ca O As Ca Ca As Ca Ca O As Ca Ca As Ca Ca O As Ca Ca As Ca Ca O As Ca Ca As Ca Ca O As Ca Ca As Ca Ca O As Ca Ca As Ca Ca O As Ca Ca As Ca Ca O As Ca Ca As Ca Ca O As Ca Ca As Ca Ca O As Ca Ca As Ca Ca O As Ca Ca As Ca Ca O As Ca Ti Ti Al Ti Ti Al Ti Ti Ti Ti Al Ti Ti Al Ti Ti Ti Ti Al Ti Ti Al Ti Ti Ti Ti Al Ti Ti Al Ti Ti Ti Ti Al Ti Ti Al Ti Ti Ti Ti Al Ti Ti Al Ti Ti Ti Ti Al Ti Ti Al Ti Ti Ti Ti Al Ti Ti Al Ti Ti Ti Ti Al Ti Ti Al Ti Ti Ti Ti Al Ti Ti Al Ti Ti Ti Ti Al Ti Ti Al Ti Ti Ti Ti Al Ti Ti Al Ti Ti", "substrate_atoms": 105, "positions_from_the_learned_potential_A": [[0.0, 0.0, 7.25], [2.26, 2.26, 7.66], [2.26, 0.0, 9.77], [4.53, 2.27, 9.77], [4.53, 22.65, 9.72], [2.27, 2.27, 11.87], [0.0, 0.0, 12.4], [2.27, 2.27, 14.81], [0.0, 0.0, 15.34], [0.0, 2.27, 17.45], [2.27, 0.0, 17.45], [2.27, 2.27, 17.45], [4.53, 4.53, 19.55], [2.27, 2.27, 20.08], [0.0, 0.0, 22.49], [2.27, 2.27, 23.02], [2.27, 22.64, 25.12], [4.53, 2.26, 25.02], [0.0, 22.65, 25.15], [2.27, 2.34, 27.19], [0.0, 4.48, 27.56], [0.0, 4.53, 7.25], [2.26, 6.79, 7.66], [2.26, 4.53, 9.77], [4.53, 6.8, 9.77], [4.53, 4.53, 9.72], [2.27, 6.8, 11.87], [0.0, 4.53, 12.4], [2.27, 6.8, 14.81], [0.0, 4.53, 15.34], [0.0, 6.8, 17.45], [2.27, 4.53, 17.45], [2.27, 6.8, 17.45], [4.53, 9.06, 19.55], [2.27, 6.8, 20.08], [0.0, 4.53, 22.49], [2.27, 6.8, 23.02], [2.27, 4.53, 25.04], [0.0, 6.78, 25.06], [0.0, 4.52, 25.04], [2.27, 6.62, 27.22], [0.0, 9.0, 27.69], [0.0, 9.06, 7.25], [2.26, 11.32, 7.66], [2.26, 9.06, 9.77], [4.53, 11.33, 9.77], [4.53, 9.06, 9.72], [2.27, 11.33, 11.87], [0.0, 9.06, 12.4], [2.27, 11.33, 14.81], [0.0, 9.06, 15.34], [0.0, 11.33, 17.45], [2.27, 9.06, 17.45], [2.27, 11.33, 17.45], [4.53, 13.59, 19.55], [2.27, 11.33, 20.08], [0.0, 9.06, 22.49], [2.27, 11.33, 23.02], [2.27, 9.07, 25.16], [4.53, 11.33, 25.12], [0.0, 9.05, 25.19], [2.27, 11.42, 27.32], [0.0, 13.68, 27.64], [0.0, 13.6, 7.25], [2.26, 15.85, 7.66], [2.26, 13.59, 9.77], [4.53, 15.86, 9.77], [4.53, 13.59, 9.72], [2.27, 15.86, 11.87], [0.0, 13.59, 12.4], [2.27, 15.86, 14.81], [0.0, 13.59, 15.34], [0.0, 15.86, 17.45], [2.27, 13.59, 17.45], [2.27, 15.86, 17.45], [4.53, 18.12, 19.55], [2.27, 15.86, 20.08], [0.0, 13.59, 22.49], [2.27, 15.86, 23.02], [2.27, 13.58, 25.1], [0.0, 15.86, 25.01], [0.0, 13.6, 25.1], [2.27, 15.93, 27.12], [0.0, 18.04, 27.58], [0.0, 18.13, 7.25], [2.26, 20.38, 7.66], [2.26, 18.12, 9.77], [4.53, 20.39, 9.77], [4.53, 18.12, 9.72], [2.27, 20.39, 11.87], [0.0, 18.12, 12.4], [2.27, 20.39, 14.81], [0.0, 18.12, 15.34], [0.0, 20.39, 17.45], [2.27, 18.12, 17.45], [2.27, 20.39, 17.45], [4.53, 22.65, 19.55], [2.27, 20.39, 20.08], [0.0, 18.12, 22.49], [2.27, 20.39, 23.02], [2.27, 18.14, 25.06], [4.53, 20.39, 25.09], [0.0, 18.13, 25.07], [2.27, 20.33, 27.32], [0.01, 0.07, 27.64], [0.0, 21.58, 43.15], [0.01, 18.61, 43.14], [2.27, 20.09, 42.43], [2.27, 0.27, 42.26], [0.01, 20.09, 40.82], [0.01, 17.26, 40.69], [2.27, 21.51, 39.88], [2.27, 18.67, 39.88], [0.01, 18.67, 38.21], [0.01, 21.52, 38.21], [2.27, 0.27, 37.36], [2.27, 20.09, 37.28], [0.01, 17.26, 35.76], [0.01, 20.09, 35.68], [2.27, 18.69, 34.83], [2.27, 21.5, 34.83], [0.01, 21.5, 33.19], [0.01, 18.68, 33.18], [2.27, 20.1, 32.31], [2.27, 0.27, 32.2], [0.01, 20.08, 30.79], [0.0, 17.25, 30.62], [2.27, 21.43, 29.77], [2.27, 18.77, 29.8], [0.0, 15.91, 43.15], [0.01, 12.94, 43.14], [2.27, 14.43, 42.43], [2.27, 17.26, 42.26], [0.01, 14.43, 40.82], [0.01, 11.6, 40.69], [2.27, 15.85, 39.88], [2.27, 13.0, 39.88], [0.01, 13.0, 38.21], [0.01, 15.85, 38.21], [2.27, 17.26, 37.36], [2.27, 14.43, 37.28], [0.01, 11.6, 35.76], [0.01, 14.43, 35.68], [2.27, 13.03, 34.83], [2.27, 15.83, 34.83], [0.01, 15.84, 33.18], [0.01, 13.04, 33.19], [2.27, 14.45, 32.31], [2.27, 17.27, 32.16], [0.01, 14.42, 30.79], [0.0, 11.6, 30.65], [2.27, 15.78, 29.7], [2.27, 13.0, 29.85], [0.0, 10.25, 43.15], [0.01, 7.28, 43.14], [2.27, 8.77, 42.43], [2.27, 11.6, 42.26], [0.01, 8.77, 40.82], [0.01, 5.93, 40.69], [2.27, 10.19, 39.88], [2.27, 7.34, 39.88], [0.01, 7.34, 38.21], [0.01, 10.19, 38.21], [2.27, 11.6, 37.36], [2.27, 8.77, 37.28], [0.01, 5.93, 35.76], [0.01, 8.77, 35.68], [2.27, 7.36, 34.83], [2.27, 10.17, 34.83], [0.01, 10.17, 33.19], [0.01, 7.36, 33.18], [2.27, 8.77, 32.31], [2.27, 11.6, 32.19], [0.01, 8.79, 30.8], [0.0, 5.95, 30.61], [2.27, 10.2, 29.79], [2.27, 7.39, 29.73], [0.0, 4.59, 43.15], [0.01, 1.62, 43.14], [2.27, 3.1, 42.43], [2.27, 5.93, 42.26], [0.01, 3.1, 40.82], [0.01, 0.27, 40.69], [2.27, 4.53, 39.88], [2.27, 1.68, 39.88], [0.01, 1.68, 38.21], [0.01, 4.53, 38.21], [2.27, 5.93, 37.36], [2.27, 3.1, 37.28], [0.01, 0.27, 35.76], [0.01, 3.1, 35.68], [2.27, 1.7, 34.83], [2.27, 4.51, 34.83], [0.01, 4.52, 33.18], [0.0, 1.71, 33.18], [2.27, 3.1, 32.29], [2.27, 5.93, 32.15], [0.0, 3.13, 30.77], [0.0, 0.28, 30.66], [2.27, 4.5, 29.8], [2.27, 1.74, 29.73]], "relaxed_positions_A": [[0.0, 0.0, 7.25], [2.26, 2.26, 7.66], [2.26, 0.0, 9.77], [4.53, 2.27, 9.77], [4.53, 22.65, 9.72], [2.27, 2.27, 11.87], [0.0, 0.0, 12.4], [2.27, 2.27, 14.81], [0.0, 0.0, 15.34], [0.0, 2.27, 17.45], [2.27, 0.0, 17.45], [2.27, 2.27, 17.45], [4.53, 4.53, 19.55], [2.27, 2.27, 20.08], [0.0, 0.0, 22.49], [2.27, 2.27, 23.02], [2.27, 22.64, 25.14], [4.53, 2.27, 25.05], [0.0, 22.65, 25.12], [2.27, 2.34, 27.19], [0.0, 4.49, 27.63], [0.0, 4.53, 7.25], [2.26, 6.79, 7.66], [2.26, 4.53, 9.77], [4.53, 6.8, 9.77], [4.53, 4.53, 9.72], [2.27, 6.8, 11.87], [0.0, 4.53, 12.4], [2.27, 6.8, 14.81], [0.0, 4.53, 15.34], [0.0, 6.8, 17.45], [2.27, 4.53, 17.45], [2.27, 6.8, 17.45], [4.53, 9.06, 19.55], [2.27, 6.8, 20.08], [0.0, 4.53, 22.49], [2.27, 6.8, 23.02], [2.27, 4.53, 25.06], [0.0, 6.78, 25.08], [0.0, 4.52, 24.98], [2.27, 6.63, 27.21], [0.0, 8.98, 27.76], [0.0, 9.06, 7.25], [2.26, 11.32, 7.66], [2.26, 9.06, 9.77], [4.53, 11.33, 9.77], [4.53, 9.06, 9.72], [2.27, 11.33, 11.87], [0.0, 9.06, 12.4], [2.27, 11.33, 14.81], [0.0, 9.06, 15.34], [0.0, 11.33, 17.45], [2.27, 9.06, 17.45], [2.27, 11.33, 17.45], [4.53, 13.59, 19.55], [2.27, 11.33, 20.08], [0.0, 9.06, 22.49], [2.27, 11.33, 23.02], [2.27, 9.07, 25.19], [4.53, 11.34, 25.16], [0.0, 9.06, 25.16], [2.27, 11.43, 27.33], [0.0, 13.75, 27.7], [0.0, 13.6, 7.25], [2.26, 15.85, 7.66], [2.26, 13.59, 9.77], [4.53, 15.86, 9.77], [4.53, 13.59, 9.72], [2.27, 15.86, 11.87], [0.0, 13.59, 12.4], [2.27, 15.86, 14.81], [0.0, 13.59, 15.34], [0.0, 15.86, 17.45], [2.27, 13.59, 17.45], [2.27, 15.86, 17.45], [4.53, 18.12, 19.55], [2.27, 15.86, 20.08], [0.0, 13.59, 22.49], [2.27, 15.86, 23.02], [2.27, 13.58, 25.11], [0.0, 15.86, 25.02], [0.0, 13.6, 25.04], [2.27, 15.92, 27.12], [0.0, 18.02, 27.63], [0.0, 18.13, 7.25], [2.26, 20.38, 7.66], [2.26, 18.12, 9.77], [4.53, 20.39, 9.77], [4.53, 18.12, 9.72], [2.27, 20.39, 11.87], [0.0, 18.12, 12.4], [2.27, 20.39, 14.81], [0.0, 18.12, 15.34], [0.0, 20.39, 17.45], [2.27, 18.12, 17.45], [2.27, 20.39, 17.45], [4.53, 22.65, 19.55], [2.27, 20.39, 20.08], [0.0, 18.12, 22.49], [2.27, 20.39, 23.02], [2.27, 18.14, 25.07], [4.53, 20.38, 25.12], [0.0, 18.13, 25.02], [2.27, 20.32, 27.31], [0.0, 0.06, 27.68], [-0.0, 21.58, 43.18], [-0.0, 18.61, 43.17], [2.27, 20.09, 42.45], [2.27, 0.27, 42.29], [0.0, 20.09, 40.85], [0.0, 17.26, 40.72], [2.27, 21.52, 39.91], [2.26, 18.67, 39.91], [0.0, 18.67, 38.24], [0.0, 21.52, 38.24], [2.27, 0.27, 37.39], [2.27, 20.09, 37.31], [0.0, 17.26, 35.79], [0.0, 20.09, 35.7], [2.27, 18.69, 34.86], [2.27, 21.5, 34.86], [0.0, 21.49, 33.19], [0.0, 18.69, 33.19], [2.27, 20.1, 32.35], [2.27, 0.28, 32.22], [0.0, 20.09, 30.81], [0.0, 17.25, 30.63], [2.27, 21.44, 29.83], [2.27, 18.79, 29.84], [-0.0, 15.91, 43.18], [-0.0, 12.95, 43.17], [2.27, 14.43, 42.45], [2.27, 17.26, 42.29], [0.0, 14.43, 40.85], [0.0, 11.6, 40.72], [2.27, 15.85, 39.91], [2.26, 13.01, 39.91], [0.0, 13.01, 38.24], [0.0, 15.86, 38.24], [2.27, 17.26, 37.39], [2.27, 14.43, 37.31], [0.0, 11.6, 35.79], [0.0, 14.43, 35.7], [2.27, 13.03, 34.86], [2.27, 15.83, 34.86], [0.0, 15.83, 33.19], [0.0, 13.04, 33.19], [2.27, 14.44, 32.33], [2.27, 17.26, 32.19], [0.0, 14.42, 30.8], [0.0, 11.59, 30.63], [2.27, 15.79, 29.74], [2.27, 12.99, 29.86], [-0.0, 10.25, 43.18], [-0.0, 7.28, 43.17], [2.27, 8.77, 42.45], [2.27, 11.6, 42.29], [0.0, 8.77, 40.85], [0.0, 5.94, 40.72], [2.27, 10.19, 39.91], [2.26, 7.34, 39.91], [0.0, 7.34, 38.24], [0.0, 10.19, 38.24], [2.27, 11.6, 37.39], [2.27, 8.77, 37.31], [0.0, 5.94, 35.79], [0.0, 8.77, 35.7], [2.27, 7.37, 34.86], [2.27, 10.17, 34.86], [0.0, 10.16, 33.2], [0.0, 7.37, 33.2], [2.27, 8.77, 32.34], [2.27, 11.6, 32.21], [0.0, 8.77, 30.83], [0.0, 5.96, 30.61], [2.27, 10.19, 29.83], [2.27, 7.38, 29.78], [-0.0, 4.59, 43.18], [-0.0, 1.62, 43.17], [2.27, 3.11, 42.45], [2.27, 5.94, 42.29], [0.0, 3.1, 40.85], [0.0, 0.27, 40.72], [2.27, 4.53, 39.91], [2.26, 1.68, 39.91], [0.0, 1.68, 38.24], [0.0, 4.53, 38.24], [2.27, 5.94, 37.39], [2.27, 3.1, 37.31], [0.0, 0.27, 35.79], [0.0, 3.11, 35.7], [2.27, 1.7, 34.86], [2.27, 4.51, 34.86], [0.0, 4.51, 33.19], [0.0, 1.71, 33.19], [2.27, 3.1, 32.34], [2.27, 5.94, 32.19], [0.0, 3.12, 30.8], [0.0, 0.28, 30.67], [2.27, 4.49, 29.87], [2.27, 1.75, 29.78]], "largest_force_eV_per_A": 0.027}, "notes_on_the_results": {"warnings": ["The Fermi level has reached r²SCAN's own conduction band, whose carriers hold it back, so the barriers are less sure. The edges are read just behind the relaxed atoms."]}, "run_times": ["structure search with the learned potential PET-MAD and D3 (201 atoms): 172 s on 16 vCPUs (Intel Xeon).", "r²SCAN+rVV10 potentials and edges of a bulk crystal in our DFT code (7 atoms): 5 s on 16 vCPUs (AMD EPYC).", "HSE06 band edges of a bulk crystal in our DFT code (7 atoms): 9 s on 16 vCPUs (AMD EPYC).", "r²SCAN+rVV10 relaxation of a slab in our DFT code, 5 runs (96 to 201 atoms): 116 to 1,215 s each on 16 vCPUs (AMD EPYC).", "r²SCAN+rVV10 single point of a slab in our DFT code, 2 runs (201 atoms): 436 to 533 s each on 60 vCPUs (AMD EPYC, Intel Xeon).", "r²SCAN+rVV10 single point of a slab in our DFT code, 3 runs (96 to 105 atoms): 201 to 395 s each on 16 vCPUs (AMD EPYC)."]}